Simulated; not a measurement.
{"formula": "FrOs2O6", "space_group": "Fd-3m", "property": "orbital make-up of the electronic states", "method": {"name": "r²SCAN, with Löwdin's projections of the states", "program": "our DFT code", "known_error": "In our tests on 61 crystals, our DFT code and VASP agreed within 0.05 eV on a centre and 1 point on a share nine times in ten, but another choice of orbitals often changes a share by 10 to 60% of itself, and typically moves a centre by 0.1 eV, or by 0.3 for an early metal's d and 0.7 for a metal's p."}, "notes": ["Our DFT code projects the states on free atoms' orbitals, made orthogonal by Löwdin's method, and our own script averages over energy, so counts and shares are approximate.", "A shell's centre is the mean energy of the middle 80% of its filled states, over all its element's atoms, and its marks are the means around their 10% and 90% points. Its count includes its share of the bonds, so a formally empty shell has one too.", "What a shell has below the lowest energy that is counted, as in the 2s bands of N, O and F, is left out, so its count can be short.", "Energies are from the Fermi level, and states are counted down to −12 eV. A shell may have gaps between its marks, so its centre is a mean and needn't be a level. Weight in a distant band can pull a mark far out, and the centre too.", "Densities of states are of both spins, and are converged to about 5%, except beside narrow peaks and in dips. Those at the Fermi level are averaged over about 0.1 eV, so beside a steep edge they take in its tail.", "The empty d shell of Fr isn't projected on, though those of Ca, Sr and Ba are. So the other atoms' figures take in part of that weight, and can read up to about a fifth higher than they would beside one of those three.", "The rest of the states lies in shells that aren't named, such as most elements' outer s, or in no orbital, as between the atoms. Most metals' empty p shells aren't projected on, so their neighbours' counts and shares take in part of that weight.", "These states are calculated without spin–orbit coupling, which would split Os 5d.", "The remaining notes are on the crystal's structure and ground state.", "Rough estimates, from structures that learned potentials relaxed, put some other structures of this formula higher, and DFT didn't calculate them.", "Nearly all the compounds of Fr from which the hull is built are copies of like elements' compounds, so a missing competing phase is likelier than usual.", "Without a U, r²SCAN can turn an insulating oxide or halide with moments into a metal.", "The magnetic orders were compared without spin–orbit coupling, which is strong on Os, and can change which is lowest.", "r²SCAN can give a metal moments that are too large, or that the real one lacks, and can choose the wrong order."], "caution": "The crystal's structure or ground state is in some doubt; see the notes after the results.", "structure": {"origin_choice": 2, "cell": {"a": 10.179}, "sites": [["Fr", "8a", 0.125, 0.125, 0.125], ["Os", "16d", 0.5, 0.5, 0.5], ["O", "48f", 0.4363, 0.125, 0.125]], "relaxed_in": "r²SCAN", "starting_structure": "a guess, made by putting other elements into another crystal's structure, with its cell estimated from like compounds, by learned potentials and a fit to DFT's volumes"}, "values": {"filled_shells": {"Os 5d": {"electrons_per_atom": 5.2, "centre_eV": -4.95, "lower_mark_eV": -8.4, "upper_mark_eV": -0.4}, "O 2p": {"electrons_per_atom": 4.8, "centre_eV": -4.49, "lower_mark_eV": -7.9, "upper_mark_eV": -1.8}}, "states_at_the_fermi_level_per_eV_per_atom": 0.27, "mean_states_per_eV_per_atom_in_ranges_from_the_fermi_level": {"−1.5 to 0 eV": 0.37, "−0.3 to 0 eV": 0.4, "0 to 0.3 eV": 0.36, "0 to 1.5 eV": 0.41}, "shares_at_the_fermi_level_percent": {"Os 5d": 50, "O 2p": 47, "the rest": 3}, "states_at_the_fermi_level_per_eV_per_atom_of_its_element": {"Os 5d": 0.61, "O 2p": 0.19}}, "ground_state": {"method": "r²SCAN", "program": "our DFT code", "energy_above_hull_meV_per_atom": 0, "magnetic_order": "antiferromagnetic"}, "notes_on_the_results": {"notes": ["Within 1.5 eV of the Fermi level the density of states, per eV and atom and averaged over about 0.1 eV, is highest (1.00) at −0.50 eV. It stays above half of that from −0.72 to −0.23 eV. Unaveraged, it is under 0.002, as in a gap or a very light band, from about −2.03 to −1.18 eV.", "The remaining notes are on the crystal's structure and ground state.", "In its magnetic order, a distortion shifts atoms by up to 0.07 Å, which is averaged out in the structure that is given.", "Spin–orbit coupling takes the ground state's density of states at the Fermi level from 0.27 to 0.34 per eV per atom."]}, "run_times": {"this_property": ["Our DFT code, r²SCAN single point with density of states (36 atoms, 100 k-points, 567-point k-mesh for the density of states, spin-polarised): 3.3 min on 16 vCPUs (Intel Xeon)."]}}